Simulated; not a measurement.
{"subject": "Diffusion of F along the coincidence interface of Rh(111) with β-Si3N4(0001)", "series": ["Solutes and the host's own atoms diffusing along the coincidence interface of Rh(111) with β-Si3N4(0001), in which the moving element changes", "Diffusion of F along interfaces of Rh (fcc), in which the liner or cap changes"], "method": "Plane-wave PAW r²SCAN, at a cutoff of 570 eV, with no spin–orbit coupling, zero-point energy, tunnelling or entropy. The periodic cell has 293 sites and one defect, 13.4 Å from its images. Its size is fixed, as are the atoms at its second interface, 10.7 Å away through the Rh and 12.0 Å on the other side. The perfect crystal's cell has 108 sites, and meshes that are about as dense. A learned potential proposed the defect's forms and the hops between them, some of several atoms at once, from 4.4 Å into the Rh, where heights are negative, to 1.0 Å beyond the interface. The guest wasn't tried on the sites of the Si3N4 or inside that, where it may lie lower. An optimiser of ours then relaxed on r²SCAN's forces the forms that might be lowest, and the forms and saddles of the lowest routes, aiming at 0.03 eV/Å, on 2 k-points and with a Gaussian smearing of 0.25 eV. Those runs had no spin. It passed by those of the host's hops that the potential, corrected by the case's DFT results, put about 0.3 eV or more under their route's top. Hops in which atoms pass from site to site in a ring round the cell were left out. Each relaxed hop was traced from end to end, in steps that move no atom by more than about 1 Å, so a short one may have no points but its ends and its top. No frequencies were calculated. Each energy is a single point on 19 k-points, with a search for lower electronic states, extrapolated from a smearing of 0.15 eV. There the program solves a few k-points and interpolates to the rest, and the search's trials take a coarser mesh. The other methods are such single points on r²SCAN's deciding structures, on 19 k-points, scaled to their own volume of Rh: PBEsol (510 eV, lengths × 0.9943) and RPBE (510 eV, lengths × 1.0142). Lengths, charges and moments are r²SCAN's. A route is a chain of hops that carries F on without end, at least partly along the named direction, and its migration barrier is its highest point over that defect's lowest form. A guest and its vacancy or extra atom travel together, within about half the cell's width, so routes on which they part are left out. Each activation energy counts from the lowest state in its own cell, so where the interface binds the mover it can have a higher one than the crystal and still carry more. An activation energy adds the cost of forming that defect from the lowest state of F in the same cell, with the host's atoms taken from or given to the perfect crystal.", "known_errors": "In random cases without a gap, a second search, twice as hard and on another potential, changed the easiest direction's value by 0.03 eV on average (2% of the mean value), and by over 0.1 eV in 4 of 32, and the other direction's by 0.02 eV on average (1% of the mean value), and by over 0.1 eV in 3 of 32. In tests, mostly of metals' grain boundaries, a new search in a cell of about twice the area changed the easiest direction's value by 0.15 eV on average (8% of the mean value), and by over 0.1 eV in 7 of 12, and the other direction's by 0.13 eV on average (6% of the mean value), and by over 0.1 eV in 3 of 11. One ordered boundary or interface at 0 K isn't a real one, which is more disordered and has many routes.", "lab_check": "This sort missed its lab check, of activation energies along wires' interfaces. Differences between liners or caps were off by 0.39 eV, or 128% of their measured size. Real liners and caps are often amorphous, and ours are crystals.", "clean_interface": {"method": "r²SCAN", "surface_cells_of_wire_and_partner": [25, 3], "angle_between_their_shortest_lattice_vectors_deg": 30.0, "wire_strain_percent": 0, "partner_principal_strains_percent": [2.0, 2.0], "wire_thickness_A": 10.7, "partner_thickness_A": 12.0, "wire_atoms_in_a_full_layer": 25, "wire_atoms_added_at_the_interface": 0, "wires_outer_layers": [{"atoms": 25, "spacing_from_the_partners_first_layer_A": 1.95}], "pairs_across_the_interface": {"Rh-N": {"shortest_A": 2.08, "within_2.56_A": {"pairs_per_nm2": 11.5, "mean_A": 2.2}}, "Rh-Si": {"shortest_A": 2.26, "within_3.04_A": {"pairs_per_nm2": 19.2, "mean_A": 2.67}}}, "work_of_separation_J_m2": 2.5, "work_of_parting_one_layer_within_the_wire_J_m2": 3.88, "found_by": "learned potentials' searches over translations and the number of the wire's atoms, with the lowest forms relaxed in r²SCAN. The orientation and termination were chosen, and the interface was kept sharp."}, "doubts": ["Some of these results are doubtful; see the notes after them."], "in_the_perfect_crystal": [{"defect": "F on a site", "searched": {"PET-MAD": {"starts": 5, "forms": 1}, "r²SCAN": {"forms": 1}}, "forms": [{"form": "A", "F": {"neighbours_A": {"Rh": [2.3, 2.32, 2.32]}, "next_atom_beyond_those_A": 2.74, "Voronoi_volume_A3": 13.7, "from_the_nearest_Rh_site_A": 0.54, "Bader_charge_e": -0.68}, "over_the_lowest_form_eV": {"r²SCAN": 0.0}}], "lowest_form_over_the_lowest_state_of_F_here_eV": {"r²SCAN": 0.0, "PBEsol": 0.0, "RPBE": 0.0}}, {"defect": "F in place of Rh, with one Rh vacancy", "searched": {"PET-MAD": {"starts": 24, "forms": 8, "paths": 136}, "r²SCAN": {"forms": 1, "paths": 1}}, "forms": [{"form": "A", "F": {"neighbours_A": {"Rh": [2.29, 2.3, 2.31, 2.32]}, "next_atom_beyond_those_A": 3.01, "Voronoi_volume_A3": 16.3, "from_the_nearest_Rh_site_A": 1.34, "Bader_charge_e": -0.68}, "emptiest_Rh_site_before_it_was_emptied": {"neighbours_A": {"Rh": [2.69, 2.69, 2.69, 2.69, 2.69, 2.69, 2.69, 2.69, 2.69, 2.69, 2.69, 2.69]}, "next_atom_beyond_those_A": 3.8, "Voronoi_volume_A3": 13.7}, "nearest_atom_to_that_site_now_A": 1.34, "F_to_that_A": 1.34, "over_the_lowest_form_eV": {"r²SCAN": 0.0}}], "lowest_form_over_the_lowest_state_of_F_here_eV": {"r²SCAN": 0.72, "PBEsol": 0.96, "RPBE": 0.68}, "main_hops": [{"hop": 1, "between_forms": ["A", "A"], "atoms_that_move_A": [["Rh", 2.65], ["F", 1.34]], "F_at_the_top": {"neighbours_A": {"Rh": [2.11, 2.43, 2.5, 2.51, 2.57, 2.66, 2.73, 2.77, 2.79]}, "next_atom_beyond_those_A": 2.96, "Voronoi_volume_A3": 12.9, "Bader_charge_e": -0.69}, "top_over_its_two_ends_eV": {"r²SCAN": [1.91, 1.91]}, "top_over_the_lowest_form_eV": {"r²SCAN": 1.91}}], "lowest_route_in_any_direction": {"hops_in_a_repeat": 2, "repeat_A": 2.69, "highest_hop": 1, "migration_barrier_eV": {"r²SCAN": 1.91, "PBEsol": 2.0, "RPBE": 1.81}}}, {"defect": "F as an interstitial", "searched": {"PET-MAD": {"starts": 23, "forms": 2, "paths": 8}, "r²SCAN": {"forms": 2, "paths": 1}}, "forms": [{"form": "A", "F": {"neighbours_A": {"Rh": [1.99, 1.99, 1.99, 1.99]}, "next_atom_beyond_those_A": 3.15, "Voronoi_volume_A3": 11.0, "Bader_charge_e": -0.65}, "over_the_lowest_form_eV": {"r²SCAN": 0.0}}, {"form": "B", "F": {"neighbours_A": {"Rh": [2.13, 2.14, 2.14, 2.16, 2.16, 2.17]}, "next_atom_beyond_those_A": 3.24, "Voronoi_volume_A3": 9.9, "Bader_charge_e": -0.7}, "over_the_lowest_form_eV": {"r²SCAN": 1.04}}], "lowest_form_over_the_lowest_state_of_F_here_eV": {"r²SCAN": 1.42, "PBEsol": 1.62, "RPBE": 1.52}, "main_hops": [{"hop": 1, "between_forms": ["A", "B"], "atoms_that_move_A": [["F", 1.67]], "F_at_the_top": {"neighbours_A": {"Rh": [2.13, 2.14, 2.14, 2.16, 2.16, 2.17]}, "next_atom_beyond_those_A": 3.24, "Voronoi_volume_A3": 9.9, "Bader_charge_e": -0.7}, "top": "Its higher end, as no barrier was found between the two.", "top_over_its_two_ends_eV": {"r²SCAN": [1.04, 0.0]}, "top_over_the_lowest_form_eV": {"r²SCAN": 1.04}}], "lowest_route_in_any_direction": {"hops_in_a_repeat": 2, "repeat_A": 2.69, "highest_hop": 1, "migration_barrier_eV": {"r²SCAN": 1.04, "PBEsol": 0.84, "RPBE": 0.8}}}], "at_the_interface": [{"defect": "F on a site", "searched": {"PET-MAD": {"starts": 34, "forms": 18}, "r²SCAN": {"forms": 1}}, "forms": [{"form": "A", "F": {"height_A": -0.22, "neighbours_A": {"Si": [1.59]}, "next_atom_beyond_those_A": 2.57, "Voronoi_volume_A3": 14.3, "from_the_nearest_Rh_site_A": 0.99, "Bader_charge_e": -0.91}, "over_the_lowest_form_eV": {"r²SCAN": 0.0}}], "lowest_form_over_the_lowest_state_of_F_here_eV": {"r²SCAN": 0.0, "PBEsol": 0.01, "RPBE": 0.08}}, {"defect": "F in place of Rh, with one Rh vacancy", "searched": {"PET-MAD": {"starts": 292, "forms": 251, "paths": 203}, "r²SCAN": {"forms": 18, "paths": 13, "further_tops_looked_at": 12}}, "forms": [{"form": "A", "F": {"height_A": -0.26, "neighbours_A": {"Si": [1.62]}, "next_atom_beyond_those_A": 2.31, "Voronoi_volume_A3": 16.8, "from_the_nearest_Rh_site_A": 1.47, "Bader_charge_e": -0.89}, "emptiest_Rh_site_before_it_was_emptied": {"height_A": -1.06, "neighbours_A": {"N": [2.18], "Si": [2.34]}, "next_atom_beyond_those_A": 2.64, "Voronoi_volume_A3": 13.1}, "nearest_atom_to_that_site_now_A": 1.79, "F_to_that_A": 1.79, "over_the_lowest_form_eV": {"r²SCAN": 0.0}}, {"form": "B", "F": {"height_A": -0.59, "neighbours_A": {"Rh": [2.07, 2.12]}, "next_atom_beyond_those_A": 2.66, "Voronoi_volume_A3": 16.1, "from_the_nearest_Rh_site_A": 0.74, "Bader_charge_e": -0.67}, "emptiest_Rh_site_before_it_was_emptied": {"height_A": -0.85, "neighbours_A": {"N": [2.11]}, "next_atom_beyond_those_A": 2.63, "Voronoi_volume_A3": 14.3}, "nearest_atom_to_that_site_now_A": 2.18, "F_to_that_A": 2.18, "over_the_lowest_form_eV": {"r²SCAN": 2.11}}, {"form": "C", "F": {"height_A": 0.12, "neighbours_A": {"Si": [1.65]}, "next_atom_beyond_those_A": 2.17, "Voronoi_volume_A3": 16.8, "from_the_nearest_Rh_site_A": 1.58, "Bader_charge_e": -0.88}, "emptiest_Rh_site_before_it_was_emptied": {"height_A": -1.06, "neighbours_A": {"Rh": [2.55, 2.55, 2.55, 2.64, 2.64, 2.64, 2.74, 2.74, 2.74]}, "next_atom_beyond_those_A": 3.2, "Voronoi_volume_A3": 15.1}, "nearest_atom_to_that_site_now_A": 2.45, "F_to_that_A": 2.69, "over_the_lowest_form_eV": {"r²SCAN": 2.17}}], "lowest_form_over_the_lowest_state_of_F_here_eV": {"r²SCAN": 0.03, "PBEsol": 0.18, "RPBE": 0.0}, "main_hops": [{"hop": 1, "between_forms": ["one that isn't listed", "one that isn't listed"], "atoms_that_move_A": [["Rh", 2.79]], "Rh_at_the_top": {"height_A": -1.16, "neighbours_A": {"N": [2.39, 2.52], "Si": [2.48], "Rh": [2.5, 2.52, 2.59], "F": [2.5]}, "next_atom_beyond_those_A": 2.87, "Voronoi_volume_A3": 15.1, "Bader_charge_e": 0.2, "moment_muB": 0.73}, "top_over_the_lowest_form_eV": {"r²SCAN": 2.78}}, {"hop": 2, "between_forms": ["one that isn't listed", "B"], "atoms_that_move_A": [["Rh", 2.27], ["F", 1.23]], "F_at_the_top": {"height_A": -0.54, "neighbours_A": {"Rh": [2.11, 2.13]}, "next_atom_beyond_those_A": 2.75, "Voronoi_volume_A3": 15.4, "Bader_charge_e": -0.68, "moment_muB": 0.01}, "top_over_the_lowest_form_eV": {"r²SCAN": 2.84}}, {"hop": 3, "between_forms": ["C", "B"], "atoms_that_move_A": [["F", 2.02]], "F_at_the_top": {"height_A": -0.12, "neighbours_A": {"Rh": [2.03], "Si": [2.27, 2.56], "N": [2.4, 2.68]}, "next_atom_beyond_those_A": 2.73, "Voronoi_volume_A3": 17.7, "Bader_charge_e": -0.71}, "top_over_its_two_ends_eV": {"r²SCAN": [0.74, 0.8]}, "top_over_the_lowest_form_eV": {"r²SCAN": 2.91}}], "lowest_route_along_[-101]": {"hops_in_a_repeat": 27, "repeat_A": {"[-101]": 6.72, "[1-21]": 11.64}, "highest_hop": 3, "migration_barrier_eV": {"r²SCAN": 2.91, "PBEsol": 2.53, "RPBE": 2.54}}, "lowest_route_along_[1-21]": {"hops_in_a_repeat": 27, "repeat_A": {"[-101]": 6.72, "[1-21]": 11.64}, "highest_hop": 3, "migration_barrier_eV": {"r²SCAN": 2.91, "PBEsol": 2.53, "RPBE": 2.54}}}, {"defect": "F as an interstitial", "searched": {"PET-MAD": {"starts": 188, "forms": 49, "paths": 85}, "r²SCAN": {"forms": 5, "paths": 4, "further_tops_looked_at": 4}}, "forms": [{"form": "A", "F": {"height_A": 0.91, "neighbours_A": {"Si": [1.82], "Rh": [2.09]}, "next_atom_beyond_those_A": 2.42, "Voronoi_volume_A3": 14.8, "Bader_charge_e": -0.81}, "over_the_lowest_form_eV": {"r²SCAN": 0.0}}, {"form": "B", "F": {"height_A": 0.6, "neighbours_A": {"Si": [1.71, 2.26], "Rh": [2.01], "N": [2.21]}, "next_atom_beyond_those_A": 2.53, "Voronoi_volume_A3": 11.2, "Bader_charge_e": -0.85}, "over_the_lowest_form_eV": {"r²SCAN": 0.37}}, {"form": "C", "F": {"height_A": 0.23, "neighbours_A": {"Rh": [2.12, 2.12, 2.12], "N": [2.28]}, "next_atom_beyond_those_A": 2.71, "Voronoi_volume_A3": 11.9, "Bader_charge_e": -0.65}, "over_the_lowest_form_eV": {"r²SCAN": 0.8}}, {"form": "D", "F": {"height_A": 0.5, "neighbours_A": {"Si": [1.67]}, "next_atom_beyond_those_A": 2.09, "Voronoi_volume_A3": 10.9, "Bader_charge_e": -0.88}, "over_the_lowest_form_eV": {"r²SCAN": 0.8}}, {"form": "E", "F": {"height_A": 0.52, "neighbours_A": {"Rh": [1.86], "N": [2.13]}, "next_atom_beyond_those_A": 2.53, "Voronoi_volume_A3": 12.4, "Bader_charge_e": -0.65}, "over_the_lowest_form_eV": {"r²SCAN": 1.67}}], "lowest_form_over_the_lowest_state_of_F_here_eV": {"r²SCAN": 0.42, "PBEsol": 0.0, "RPBE": 0.49}, "main_hops": [{"hop": 1, "between_forms": ["A", "B"], "atoms_that_move_A": [["F", 2.54]], "F_at_the_top": {"height_A": 0.46, "neighbours_A": {"Si": [1.65]}, "next_atom_beyond_those_A": 2.05, "Voronoi_volume_A3": 13.2, "Bader_charge_e": -0.86}, "top_over_its_two_ends_eV": {"r²SCAN": [0.73, 0.36]}, "top_over_the_lowest_form_eV": {"r²SCAN": 0.73}}, {"hop": 2, "between_forms": ["B", "C"], "atoms_that_move_A": [["F", 2.09]], "F_at_the_top": {"height_A": 0.48, "neighbours_A": {"Rh": [1.92], "Si": [2.17], "N": [2.21, 2.42, 2.5]}, "next_atom_beyond_those_A": 2.62, "Voronoi_volume_A3": 12.0, "Bader_charge_e": -0.69}, "top_over_its_two_ends_eV": {"r²SCAN": [0.66, 0.23]}, "top_over_the_lowest_form_eV": {"r²SCAN": 1.03}}, {"hop": 3, "between_forms": ["A", "D"], "atoms_that_move_A": [["F", 3.75]], "F_at_the_top": {"height_A": 0.55, "neighbours_A": {"Si": [1.68], "Rh": [2.0]}, "next_atom_beyond_those_A": 2.21, "Voronoi_volume_A3": 13.4, "Bader_charge_e": -0.87}, "top_over_its_two_ends_eV": {"r²SCAN": [1.69, 0.88]}, "top_over_the_lowest_form_eV": {"r²SCAN": 1.69}}, {"hop": 4, "between_forms": ["E", "D"], "atoms_that_move_A": [["F", 2.19]], "F_at_the_top": {"height_A": 0.51, "neighbours_A": {"Rh": [1.89], "N": [2.17, 2.41, 2.43], "Si": [2.28]}, "next_atom_beyond_those_A": 2.54, "Voronoi_volume_A3": 12.2, "Bader_charge_e": -0.68}, "top_over_its_two_ends_eV": {"r²SCAN": [0.09, 0.96]}, "top_over_the_lowest_form_eV": {"r²SCAN": 1.76}}], "lowest_route_along_[-101]": {"hops_in_a_repeat": 8, "repeat_A": {"[-101]": 13.44, "[1-21]": 0.0}, "highest_hop": 4, "migration_barrier_eV": {"r²SCAN": 1.76, "PBEsol": 1.76, "RPBE": 1.62}}, "lowest_route_along_[1-21]": {"hops_in_a_repeat": 8, "repeat_A": {"[-101]": 6.72, "[1-21]": 11.64}, "highest_hop": 4, "migration_barrier_eV": {"r²SCAN": 1.76, "PBEsol": 1.76, "RPBE": 1.62}}}], "result": {"in the perfect crystal": {"carried_in_r²SCAN_by": "F as an interstitial", "activation_energy_eV": {"r²SCAN": 2.46, "PBEsol": 2.47, "RPBE": 2.32}}, "along [-101]": {"carried_in_r²SCAN_by": "F as an interstitial", "activation_energy_eV": {"r²SCAN": 2.18, "PBEsol": 1.76, "RPBE": 2.11}}, "along [1-21]": {"carried_in_r²SCAN_by": "F as an interstitial", "activation_energy_eV": {"r²SCAN": 2.18, "PBEsol": 1.76, "RPBE": 2.11}}, "segregation_energy_eV_negative_if_bound": {"r²SCAN": -3.27, "PBEsol": -3.17, "RPBE": -3.19}, "easiest_top_over_the_lowest_state_in_the_perfect_crystal_eV": {"r²SCAN": -1.09, "PBEsol": -1.41, "RPBE": -1.08}, "easiest_direction_less_the_perfect_crystal_eV": {"r²SCAN": -0.28, "PBEsol": -0.7, "RPBE": -0.21}, "agreement": "The methods agree on the sign. In r²SCAN, PBEsol and RPBE the activation energy is lower along the interface. They span 0.49 eV, or 70% of the largest.", "with_the_segregation_energy_counted": {"about": "That difference plus the segregation energy is the change in the activation energy of the flux of F, while it's dilute and in equilibrium with the perfect crystal. A strongly bound one soon fills its sites, and then gains less.", "easiest_direction_less_the_perfect_crystal_eV": {"r²SCAN": -3.55, "PBEsol": -3.87, "RPBE": -3.4}, "agreement": "The methods agree on the sign. In r²SCAN, PBEsol and RPBE that flux has a lower activation energy along the interface. They span 0.47 eV, or 12% of the largest."}, "log10_rates": {"about": "The common logarithm of (kT/h) exp(−E/kT), per second, with that activation energy as E. The prefactor is assumed, and entropies and correlation are left out, so it may be off by a few powers of ten.", "at_100_C": {"easiest direction": {"r²SCAN": -16.6, "PBEsol": -10.9, "RPBE": -15.6, "spread": 5.7}, "perfect crystal": {"r²SCAN": -20.3, "PBEsol": -20.5, "RPBE": -18.4, "spread": 2.1}}, "at_400_C": {"easiest direction": {"r²SCAN": -3.2, "PBEsol": -0.0, "RPBE": -2.7, "spread": 3.2}, "perfect crystal": {"r²SCAN": -5.3, "PBEsol": -5.3, "RPBE": -4.2, "spread": 1.1}}}}, "structures": {"of": "F as an interstitial, at the interface, relaxed in r²SCAN", "cell_A": [[13.4368, 0.0, 0.0], [-6.7184, 11.6366, 0.0], [0.0, 0.0, 22.7301]], "interface_at_z_A": 11.37, "symbols": "Rh Rh Rh Rh Rh Rh Rh Rh Rh Rh Rh Rh Rh Rh Rh Rh Rh Rh Rh Rh Rh Rh Rh Rh Rh Si Si Si N N N N Si Si Si N N N N Si Si Si N N N N Si Si Si N N N N Si Si Si N N N N Si Si Si N N N N Rh Rh Rh Rh Rh Rh Rh Rh Rh Rh Rh Rh Rh Rh Rh Rh Rh Rh Rh Rh Rh Rh Rh Rh Rh Rh Rh Rh Rh Rh Rh Rh Rh Rh Rh Rh Rh Rh Rh Rh Rh Rh Rh Rh Rh Rh Rh Rh Rh Rh Rh Rh Rh Rh Rh Rh Rh Rh Rh Rh Rh Rh Rh Rh Rh Rh Rh Rh Rh Rh Rh Rh Rh Rh Rh Rh Rh Rh Rh Rh Rh Rh Rh Rh Rh Rh Rh Rh Rh Rh Rh Rh Rh Rh Rh Rh Rh Rh Rh Rh Si Si Si N N N N Si Si Si N N N N Si Si Si N N N N Si Si Si N N N N Si Si Si N N N N Si Si Si N N N N Si Si Si N N N N Si Si Si N N N N Si Si Si N N N N Si Si Si N N N N Si Si Si N N N N Si Si Si N N N N Si Si Si N N N N Si Si Si N N N N Si Si Si N N N N Si Si Si N N N N Si Si Si N N N N Si Si Si N N N N F", "lowest_form_A": [[-5.71, 11.63, 1.37], [-0.47, 2.35, 1.54], [-1.8, 4.59, 1.66], [-3.11, 6.84, 1.65], [-4.36, 9.4, 1.65], [3.65, 0.03, 1.66], [2.27, 2.32, 1.72], [0.87, 4.64, 1.72], [-0.51, 6.89, 1.37], [-1.77, 9.26, 1.48], [-0.43, 11.61, 1.4], [4.92, 2.31, 1.54], [3.58, 4.69, 1.72], [2.26, 6.99, 1.54], [0.9, 9.22, 1.62], [8.96, 0.0, 1.68], [7.53, 2.38, 1.62], [6.22, 4.76, 1.37], [4.87, 7.02, 1.66], [3.6, 9.34, 1.4], [11.73, 0.05, 1.62], [10.27, 2.33, 1.4], [8.9, 4.66, 1.48], [7.47, 7.04, 1.65], [6.3, 9.36, 1.48], [5.54, 6.32, 21.01], [5.15, 9.35, 21.0], [2.75, 7.55, 20.96], [4.5, 7.74, 21.07], [11.21, 1.06, 20.9], [6.91, 1.42, 20.9], [2.03, 9.16, 20.9], [-1.2, 10.26, 21.0], [5.16, 1.6, 20.96], [-4.02, 11.43, 21.01], [-2.27, 11.63, 21.07], [4.49, 4.95, 20.89], [0.19, 5.29, 20.89], [2.04, 1.4, 20.89], [-1.2, 2.49, 20.96], [-1.53, 5.52, 21.01], [9.48, 3.67, 21.0], [-2.23, 3.91, 21.07], [-2.25, 8.87, 20.9], [6.88, 9.14, 20.9], [8.8, 5.27, 20.9], [7.87, 1.4, 22.33], [1.57, 10.0, 22.33], [10.71, 0.25, 22.33], [8.96, 0.0, 22.29], [2.17, 6.68, 22.28], [6.59, 6.1, 22.42], [4.6, 10.22, 22.42], [1.18, 5.32, 22.3], [1.52, 2.25, 22.3], [4.01, 4.08, 22.3], [2.24, 3.88, 22.2], [-4.73, 10.64, 22.42], [-0.17, 10.3, 22.42], [4.7, 2.54, 22.28], [7.78, 9.15, 22.37], [8.34, 6.04, 22.37], [-2.68, 8.09, 22.37], [-4.48, 7.76, 22.28], [9.01, 2.75, 22.42], [-0.16, 2.42, 22.28], [-1.86, 6.54, 22.42], [-4.49, 10.87, 3.79], [0.87, 1.53, 3.76], [-0.48, 3.84, 3.83], [-1.79, 6.19, 3.78], [-3.11, 8.51, 3.75], [-1.79, 10.86, 3.8], [3.62, 1.55, 3.82], [2.22, 3.87, 3.88], [0.87, 6.22, 3.76], [-0.46, 8.51, 3.81], [0.87, 10.84, 3.79], [6.27, 1.52, 3.68], [4.93, 3.88, 3.76], [3.54, 6.25, 3.82], [2.24, 8.55, 3.69], [3.58, 10.85, 3.8], [8.94, 1.56, 3.79], [7.59, 3.89, 3.79], [6.24, 6.2, 3.79], [4.89, 8.55, 3.8], [6.27, 10.86, 3.81], [11.61, 1.55, 3.69], [10.29, 3.85, 3.8], [8.92, 6.18, 3.75], [7.6, 8.57, 3.75], [-3.16, 10.07, 5.96], [2.2, 0.78, 5.95], [0.85, 3.1, 6.02], [-0.45, 5.43, 5.96], [-1.81, 7.74, 5.97], [-0.48, 10.07, 5.99], [4.93, 0.77, 5.98], [3.57, 3.08, 6.01], [2.23, 5.44, 6.01], [0.88, 7.76, 5.99], [2.2, 10.07, 5.95], [7.6, 0.77, 5.93], [6.25, 3.08, 5.95], [4.9, 5.41, 5.94], [3.54, 7.77, 5.98], [4.91, 10.07, 6.0], [10.29, 0.76, 5.95], [8.95, 3.1, 5.97], [7.58, 5.42, 5.95], [6.25, 7.76, 5.96], [-5.84, 10.09, 5.97], [12.95, 0.77, 5.98], [11.62, 3.07, 5.99], [10.28, 5.42, 5.95], [-4.5, 7.75, 5.88], [-1.85, 9.31, 8.18], [3.52, 0.02, 8.09], [2.2, 2.32, 8.17], [0.87, 4.66, 8.17], [-0.46, 6.98, 8.15], [0.8, 9.3, 8.22], [6.24, 0.01, 8.14], [4.89, 2.33, 8.25], [3.56, 4.64, 8.15], [2.2, 6.96, 8.28], [3.52, 9.27, 8.16], [8.92, -0.03, 8.12], [7.61, 2.31, 8.1], [6.24, 4.63, 8.09], [4.89, 6.94, 8.09], [6.24, 9.26, 8.18], [4.92, 11.57, 8.2], [10.3, 2.29, 8.16], [8.96, 4.66, 8.16], [7.64, 7.0, 8.13], [-4.5, 9.25, 8.14], [0.85, 0.0, 8.13], [-0.46, 2.31, 8.27], [-1.8, 4.64, 8.12], [-3.2, 6.98, 8.13], [-0.57, 8.53, 10.51], [-1.89, 11.0, 10.28], [3.51, 1.7, 10.51], [2.19, 3.87, 10.3], [0.77, 6.19, 10.51], [2.08, 8.58, 10.38], [0.8, 10.88, 10.38], [6.33, 1.59, 10.33], [4.91, 3.95, 10.45], [3.44, 6.1, 10.53], [4.79, 8.4, 10.3], [3.51, 10.79, 10.33], [8.94, 1.51, 10.26], [7.58, 3.86, 10.2], [6.31, 6.19, 10.17], [7.58, 8.49, 10.48], [6.23, 10.78, 10.45], [11.57, 1.4, 10.37], [10.35, 3.8, 10.37], [8.95, 6.18, 10.48], [-3.19, 8.55, 10.47], [-4.55, 10.8, 10.19], [0.9, 1.47, 10.51], [-0.36, 3.83, 10.51], [-1.87, 6.22, 10.19], [5.66, 6.35, 12.32], [5.29, 9.48, 12.34], [2.87, 7.5, 12.38], [4.64, 7.82, 12.39], [11.3, 1.17, 12.39], [6.82, 1.21, 12.36], [2.2, 9.07, 12.39], [-1.08, 10.12, 12.32], [5.13, 1.52, 12.36], [-4.01, 11.39, 12.31], [-2.23, 11.49, 12.37], [4.52, 5.02, 12.26], [0.13, 5.27, 12.28], [2.09, 1.39, 12.26], [-1.21, 2.59, 12.38], [-1.61, 5.54, 12.34], [9.17, 3.84, 12.4], [11.05, 3.93, 12.4], [-2.1, 8.71, 12.26], [7.0, 9.28, 12.3], [9.0, 5.55, 12.41], [7.93, 1.38, 13.68], [1.61, 10.01, 13.69], [10.74, 0.24, 13.69], [9.0, -0.0, 13.63], [2.28, 6.66, 13.77], [6.58, 6.36, 13.78], [4.76, 10.28, 13.76], [1.21, 5.28, 13.67], [1.58, 2.3, 13.67], [4.0, 4.1, 13.65], [2.27, 3.89, 13.57], [-4.48, 10.64, 13.78], [-0.14, 10.15, 13.76], [4.69, 2.48, 13.74], [7.97, 9.23, 13.74], [8.33, 6.27, 13.77], [-2.68, 7.96, 13.72], [-4.42, 7.87, 13.74], [8.97, 2.8, 13.79], [-0.16, 2.53, 13.77], [-1.98, 6.38, 13.8], [5.55, 6.34, 15.19], [5.21, 9.38, 15.18], [2.75, 7.57, 15.19], [4.5, 7.76, 15.16], [11.24, 1.05, 15.17], [6.97, 1.43, 15.16], [2.05, 9.18, 15.18], [-1.16, 10.22, 15.18], [5.23, 1.63, 15.17], [-3.95, 11.48, 15.2], [4.52, 0.02, 15.15], [4.52, 4.91, 15.13], [0.26, 5.31, 15.15], [2.04, 1.44, 15.15], [-1.17, 2.47, 15.19], [-1.49, 5.5, 15.21], [9.48, 3.7, 15.19], [11.23, 3.89, 15.17], [-2.19, 8.81, 15.18], [6.96, 9.22, 15.18], [8.77, 5.32, 15.19], [7.94, 1.43, 16.6], [1.56, 10.04, 16.6], [10.73, 0.2, 16.6], [8.98, 0.01, 16.59], [2.25, 6.73, 16.63], [6.52, 6.33, 16.64], [4.73, 10.23, 16.63], [1.22, 5.3, 16.6], [1.55, 2.28, 16.6], [4.01, 4.08, 16.58], [2.27, 3.89, 16.58], [-4.47, 10.62, 16.63], [-0.2, 10.21, 16.64], [4.74, 2.48, 16.61], [7.94, 9.19, 16.61], [8.27, 6.16, 16.63], [-2.71, 7.96, 16.61], [-4.46, 7.77, 16.63], [8.96, 2.86, 16.64], [-0.2, 2.45, 16.63], [-1.98, 6.36, 16.64], [5.54, 6.34, 18.08], [5.2, 9.37, 18.08], [2.74, 7.57, 18.07], [4.49, 7.76, 18.09], [11.23, 1.03, 18.05], [6.96, 1.45, 18.04], [2.02, 9.18, 18.05], [-1.18, 10.23, 18.08], [5.2, 1.62, 18.06], [-3.98, 11.45, 18.09], [4.49, 0.01, 18.09], [4.51, 4.91, 18.04], [0.23, 5.32, 18.04], [2.02, 1.42, 18.04], [-1.19, 2.47, 18.06], [-1.52, 5.5, 18.09], [9.46, 3.69, 18.08], [-2.23, 3.89, 18.09], [-2.21, 8.8, 18.06], [6.95, 9.21, 18.05], [8.74, 5.3, 18.07], [7.93, 1.43, 19.48], [1.53, 10.04, 19.48], [10.71, 0.19, 19.48], [8.96, 0.0, 19.51], [2.24, 6.73, 19.5], [6.51, 6.32, 19.54], [4.7, 10.22, 19.52], [1.21, 5.31, 19.48], [1.53, 2.27, 19.48], [4.0, 4.07, 19.47], [2.25, 3.88, 19.49], [-4.5, 10.6, 19.53], [-0.22, 10.22, 19.53], [4.72, 2.46, 19.49], [7.92, 9.18, 19.5], [8.26, 6.15, 19.5], [-2.73, 7.96, 19.49], [-4.47, 7.76, 19.52], [8.97, 2.84, 19.53], [-0.22, 2.46, 19.5], [-2.0, 6.36, 19.53], [7.35, 3.79, 12.27]], "top_of_the_easiest_route_A": [[-5.71, 11.63, 1.37], [-0.47, 2.35, 1.54], [-1.8, 4.59, 1.66], [-3.11, 6.84, 1.65], [-4.36, 9.4, 1.65], [3.65, 0.03, 1.66], [2.27, 2.32, 1.72], [0.87, 4.64, 1.72], [-0.51, 6.89, 1.37], [-1.77, 9.26, 1.48], [-0.43, 11.61, 1.4], [4.92, 2.31, 1.54], [3.58, 4.69, 1.72], [2.26, 6.99, 1.54], [0.9, 9.22, 1.62], [8.96, 0.0, 1.68], [7.53, 2.38, 1.62], [6.22, 4.76, 1.37], [4.87, 7.02, 1.66], [3.6, 9.34, 1.4], [11.73, 0.05, 1.62], [10.27, 2.33, 1.4], [8.9, 4.66, 1.48], [7.47, 7.04, 1.65], [6.3, 9.36, 1.48], [5.54, 6.32, 21.01], [5.15, 9.35, 21.0], [2.75, 7.55, 20.96], [4.5, 7.74, 21.07], [11.21, 1.06, 20.9], [6.91, 1.42, 20.9], [2.03, 9.16, 20.9], [-1.2, 10.26, 21.0], [5.16, 1.6, 20.96], [-4.02, 11.43, 21.01], [-2.27, 11.63, 21.07], [4.49, 4.95, 20.89], [0.19, 5.29, 20.89], [2.04, 1.4, 20.89], [-1.2, 2.49, 20.96], [-1.53, 5.52, 21.01], [9.48, 3.67, 21.0], [-2.23, 3.91, 21.07], [-2.25, 8.87, 20.9], [6.88, 9.14, 20.9], [8.8, 5.27, 20.9], [7.87, 1.4, 22.33], [1.57, 10.0, 22.33], [10.71, 0.25, 22.33], [8.96, 0.0, 22.29], [2.17, 6.68, 22.28], [6.59, 6.1, 22.42], [4.6, 10.22, 22.42], [1.18, 5.32, 22.3], [1.52, 2.25, 22.3], [4.01, 4.08, 22.3], [2.24, 3.88, 22.2], [-4.73, 10.64, 22.42], [-0.17, 10.3, 22.42], [4.7, 2.54, 22.28], [7.78, 9.15, 22.37], [8.34, 6.04, 22.37], [-2.68, 8.09, 22.37], [-4.48, 7.76, 22.28], [9.01, 2.75, 22.42], [-0.16, 2.42, 22.28], [-1.86, 6.54, 22.42], [-4.48, 10.88, 3.78], [0.88, 1.53, 3.75], [-0.48, 3.84, 3.82], [-1.79, 6.2, 3.78], [-3.11, 8.52, 3.75], [-1.77, 10.87, 3.8], [3.63, 1.56, 3.81], [2.24, 3.88, 3.86], [0.88, 6.24, 3.75], [-0.46, 8.53, 3.8], [0.88, 10.86, 3.8], [6.28, 1.54, 3.69], [4.95, 3.88, 3.76], [3.56, 6.26, 3.81], [2.24, 8.56, 3.69], [3.59, 10.86, 3.8], [8.95, 1.57, 3.8], [7.6, 3.89, 3.8], [6.25, 6.21, 3.79], [4.91, 8.56, 3.79], [6.28, 10.87, 3.81], [11.61, 1.56, 3.69], [10.29, 3.86, 3.8], [8.92, 6.19, 3.75], [7.61, 8.58, 3.74], [-3.14, 10.08, 5.96], [2.22, 0.78, 5.91], [0.87, 3.1, 5.99], [-0.45, 5.45, 5.92], [-1.79, 7.76, 5.96], [-0.47, 10.1, 5.99], [4.95, 0.8, 5.98], [3.59, 3.09, 5.99], [2.24, 5.46, 5.97], [0.9, 7.78, 5.98], [2.22, 10.09, 5.96], [7.62, 0.8, 5.96], [6.27, 3.1, 5.98], [4.93, 5.43, 5.93], [3.56, 7.79, 5.98], [4.92, 10.08, 5.99], [10.3, 0.77, 5.96], [8.96, 3.12, 5.99], [7.6, 5.44, 5.96], [6.27, 7.77, 5.96], [-5.83, 10.1, 5.97], [12.97, 0.78, 5.97], [11.63, 3.08, 5.99], [10.28, 5.44, 5.96], [-4.49, 7.77, 5.88], [-1.84, 9.34, 8.18], [3.54, 0.04, 8.09], [2.22, 2.31, 8.12], [0.87, 4.68, 8.09], [-0.45, 7.01, 8.12], [0.82, 9.34, 8.2], [6.26, 0.06, 8.15], [4.92, 2.36, 8.26], [3.6, 4.67, 8.08], [2.2, 6.99, 8.22], [3.54, 9.31, 8.15], [8.95, 0.01, 8.14], [7.64, 2.38, 8.19], [6.27, 4.65, 8.13], [4.91, 6.96, 8.08], [6.26, 9.28, 8.18], [4.94, 11.6, 8.19], [10.33, 2.32, 8.16], [8.98, 4.68, 8.18], [7.64, 7.02, 8.13], [-4.49, 9.28, 8.14], [0.87, 0.02, 8.13], [-0.44, 2.33, 8.26], [-1.77, 4.68, 8.09], [-3.18, 7.02, 8.14], [-0.52, 8.59, 10.46], [-1.86, 11.04, 10.3], [3.54, 1.73, 10.52], [2.24, 3.9, 10.06], [0.78, 6.25, 10.48], [2.1, 8.63, 10.36], [0.85, 10.92, 10.33], [6.38, 1.64, 10.37], [4.98, 3.98, 10.51], [3.49, 6.18, 10.37], [4.81, 8.43, 10.29], [3.55, 10.84, 10.32], [8.99, 1.58, 10.33], [7.67, 3.94, 10.46], [6.32, 6.23, 10.18], [7.6, 8.52, 10.47], [6.26, 10.8, 10.44], [11.63, 1.42, 10.36], [10.47, 3.85, 10.3], [8.98, 6.22, 10.47], [-3.16, 8.58, 10.47], [-4.52, 10.83, 10.19], [0.93, 1.49, 10.52], [-0.31, 3.86, 10.5], [-1.84, 6.27, 10.19], [5.61, 6.31, 12.34], [5.27, 9.46, 12.33], [2.83, 7.49, 12.35], [4.6, 7.79, 12.37], [11.26, 1.2, 12.39], [6.77, 1.36, 12.39], [2.15, 9.05, 12.39], [-1.14, 10.1, 12.33], [5.08, 1.55, 12.39], [-4.03, 11.4, 12.33], [-2.25, 11.5, 12.38], [4.65, 4.89, 12.38], [0.11, 5.27, 12.3], [2.09, 1.41, 12.31], [-1.17, 2.58, 12.37], [-1.6, 5.55, 12.33], [9.3, 3.69, 12.33], [11.07, 3.94, 12.38], [-2.16, 8.72, 12.29], [6.98, 9.26, 12.3], [8.63, 5.28, 12.29], [7.88, 1.38, 13.68], [1.59, 10.0, 13.67], [10.71, 0.24, 13.67], [8.97, -0.01, 13.61], [2.28, 6.63, 13.75], [6.54, 6.38, 13.81], [4.73, 10.28, 13.75], [1.21, 5.22, 13.69], [1.58, 2.27, 13.76], [4.0, 4.06, 13.76], [2.26, 3.84, 13.98], [-4.48, 10.58, 13.79], [-0.17, 10.15, 13.75], [4.63, 2.43, 13.8], [7.95, 9.18, 13.72], [8.24, 6.17, 13.72], [-2.73, 7.92, 13.72], [-4.47, 7.76, 13.67], [8.87, 2.82, 13.76], [-0.16, 2.51, 13.78], [-2.05, 6.34, 13.8], [5.53, 6.35, 15.22], [5.2, 9.38, 15.18], [2.73, 7.55, 15.17], [4.48, 7.76, 15.16], [11.21, 1.04, 15.17], [6.94, 1.4, 15.17], [2.03, 9.16, 15.16], [-1.18, 10.19, 15.18], [5.2, 1.59, 15.21], [-3.97, 11.43, 15.22], [4.5, -0.02, 15.17], [4.53, 4.9, 15.2], [0.22, 5.32, 15.16], [2.0, 1.37, 15.2], [-1.19, 2.45, 15.19], [-1.52, 5.48, 15.2], [9.44, 3.68, 15.18], [11.19, 3.86, 15.16], [-2.22, 8.78, 15.16], [6.95, 9.19, 15.17], [8.73, 5.29, 15.17], [7.92, 1.41, 16.6], [1.54, 10.02, 16.6], [10.71, 0.19, 16.6], [8.96, -0.01, 16.59], [2.23, 6.72, 16.62], [6.51, 6.34, 16.65], [4.72, 10.22, 16.63], [1.2, 5.29, 16.61], [1.54, 2.26, 16.62], [4.0, 4.07, 16.63], [2.24, 3.87, 16.68], [-4.48, 10.58, 16.65], [-0.21, 10.19, 16.63], [4.71, 2.45, 16.64], [7.92, 9.17, 16.61], [8.26, 6.14, 16.61], [-2.73, 7.94, 16.61], [-4.47, 7.75, 16.61], [8.94, 2.84, 16.63], [-0.22, 2.44, 16.63], [-2.01, 6.34, 16.64], [5.53, 6.34, 18.1], [5.19, 9.36, 18.08], [2.74, 7.56, 18.06], [4.48, 7.75, 18.09], [11.21, 1.02, 18.05], [6.94, 1.43, 18.05], [2.01, 9.17, 18.05], [-1.19, 10.21, 18.07], [5.19, 1.6, 18.07], [-3.99, 11.43, 18.1], [4.48, -0.01, 18.1], [4.51, 4.91, 18.06], [0.22, 5.32, 18.05], [2.0, 1.39, 18.06], [-1.2, 2.46, 18.07], [-1.53, 5.49, 18.09], [9.45, 3.68, 18.08], [-2.24, 3.88, 18.09], [-2.22, 8.78, 18.05], [6.94, 9.19, 18.06], [8.73, 5.28, 18.06], [7.93, 1.42, 19.48], [1.53, 10.03, 19.48], [10.71, 0.18, 19.48], [8.96, -0.0, 19.51], [2.24, 6.73, 19.5], [6.51, 6.32, 19.54], [4.7, 10.21, 19.52], [1.2, 5.3, 19.48], [1.52, 2.27, 19.48], [3.99, 4.06, 19.48], [2.24, 3.88, 19.52], [-4.5, 10.59, 19.54], [-0.22, 10.22, 19.53], [4.71, 2.46, 19.5], [7.91, 9.17, 19.5], [8.26, 6.14, 19.49], [-2.73, 7.96, 19.49], [-4.48, 7.76, 19.52], [8.96, 2.84, 19.53], [-0.23, 2.45, 19.5], [-2.01, 6.36, 19.54], [2.32, 4.4, 11.88]]}, "notes_on_the_results": {"doubts": ["For F as an interstitial, at the interface: the host can rebuild around it into a structure that is 0.86 eV lower in r²SCAN, at the relaxations' settings. That was set aside, so its forms here are only metastable, and a route through rebuilt ones might have a lower top."]}, "run_times": ["search for forms and paths on the learned potential PET-MAD, 23 runs (107 to 294 atoms): 3 to 1,882 s each on 8 vCPUs (AMD EPYC, Intel Xeon).", "search for forms and paths on the learned potential PET-MAD, 2 runs (292 to 294 atoms): 8,828 to 12,191 s each on 16 vCPUs (AMD EPYC).", "r²SCAN relaxations of forms, paths and saddles in the DFT code, 52 runs (292 to 294 atoms): 191 to 6,532 s each on 16 vCPUs (AMD EPYC, AMD EPYC 9755, Intel Xeon).", "r²SCAN single point, with a search for lower electronic states, in the DFT code, 22 runs (107 to 294 atoms): 44 to 200 s each on one H100.", "PBEsol stresses of the perfect crystal, for its lattice, in the DFT code (1 atoms): 6 s on 16 vCPUs (AMD EPYC).", "PBEsol single point, with a search for lower electronic states, in the DFT code, 11 runs (107 to 294 atoms): 22 to 58 s each on one H100.", "RPBE stresses of the perfect crystal, for its lattice, in the DFT code (1 atoms): 5 s on 16 vCPUs (AMD EPYC).", "RPBE single point, with a search for lower electronic states, in the DFT code, 11 runs (107 to 294 atoms): 24 to 70 s each on one H100.", "r²SCAN single point, with a search for lower electronic states, in the DFT code (293 atoms): 1,922 s on 32 vCPUs (AMD EPYC).", "PBEsol single point, with a search for lower electronic states, in the DFT code (293 atoms): 947 s on 32 vCPUs (AMD EPYC).", "RPBE single point, with a search for lower electronic states, in the DFT code (293 atoms): 2,154 s on 32 vCPUs (Intel Xeon).", "r²SCAN relaxations of forms, paths and saddles in the DFT code, 6 runs (107 to 109 atoms): 191 to 1,202 s each on 8 vCPUs (AMD EPYC, Intel Xeon).", "r²SCAN single point, with a search for lower electronic states, in the DFT code (108 atoms): 765 s on 16 vCPUs (Intel Xeon)."]}